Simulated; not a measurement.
{"formula": "AgSc(SeO3)2", "space_group": "Pnma", "property": "band gap", "method": {"name": "HSE06, without phonons or spin–orbit coupling, but for the values that name the coupling", "program": "dft", "known_error": "In our tests on crystals other than halides to which it gave 4 to 6 eV, HSE06 missed 14 measured band gaps by 0.4 eV on average, nearly always too narrow, and 28 edges of absorption by as much, either way."}, "notes": ["HSE06's band edges were sought on its k-mesh, at points where the ground state's bands lie at or near their edges, and where its own levels pointed to a narrower gap. So a place that symmetry doesn't fix is usually taken from those bands, and is only rough.", "Coordinates of k are in the reciprocal axes of the conventional cell."], "values": {"band_gap_eV": 5.21, "gap_type": "indirect", "valence_top_at": "Γ", "conduction_bottom_at": "near k = (0.05, 0.13, 0.42)", "least_direct_gap_eV": 5.32, "least_direct_gap_at": "Γ", "band_gap_with_spin_orbit_eV": 5.13}, "structure": {"cell": {"a": 12.831, "b": 5.506, "c": 8.124}, "sites": [["Ag", "4c", 0.1179, 0.25, 0.0121], ["Sc", "4c", 0.4006, 0.25, 0.2021], ["Se", "4c", 0.2073, 0.25, 0.4946], ["Se", "4c", 0.4292, 0.25, 0.7821], ["O", "4c", 0.3348, 0.25, 0.4384], ["O", "4c", 0.4753, 0.25, 0.977], ["O", "8d", 0.0029, 0.5143, 0.1971], ["O", "8d", 0.2102, 0.0074, 0.6244]], "relaxed_in": "r²SCAN", "starting_structure": "a guess, made by putting other elements into another crystal's structure, and relaxing or resizing it with learned potentials"}, "ground_state": {"method": "r²SCAN", "program": "dft", "energy_above_hull_meV_per_atom": 0, "band_gap_eV": 4.05, "magnetic_order": "none"}, "notes_on_the_results": {"notes": ["The gap with spin–orbit coupling is HSE06's, less the 0.08 eV that the coupling takes from the gap in r²SCAN on this structure."]}, "run_times": {"this_property": ["HSE06 single point with band energies (40 atoms, 18 k-points, bands at 9 k-points): 49 s on 32 vCPUs (Intel Xeon).", "r²SCAN+SOC single point with band energies (40 atoms, 16 k-points, with a search for the band edges over many further k-points): 57 s on 16 vCPUs (AMD EPYC).", "Together these used 41 vCPU-minutes.", "Of these, the runs added for a study of the band edges with spin–orbit coupling (methods run: r²SCAN+SOC) used 15 vCPU-minutes.", "A calculation may also rest on runs that weren't added for it."]}}